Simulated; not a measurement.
{"material": "F-43m BeTe(110) on Fm-3m CeO₂(110)", "family": "junctions of semiconductors and insulators", "design": {"substrate": "CeO2", "film": "BeTe", "fit": 1}, "method": "One abrupt interface between two stoichiometric slabs in vacuum, at 0 K, with the film strained to the substrate. Indices are on the axes of each space group's standard setting. Each crystal was relaxed beforehand in r²SCAN+rVV10 in VASP. The learned potential PET-MAD ranked its faces and endings, and with D3 chose the arrangement, and but for magnetic metals and some other magnets set the film's thinning and inner displacements and each slab's far face, which DFT holds as they are. r²SCAN+rVV10 in our DFT code (PAW, 480 eV, dipole correction) relaxed up to 6 Å on each side of the interface, and the same atoms of each slab alone, for up to three pairs of endings. The values are those of the pair with the highest work of separation less the cost of its two cuts, which is the potential's less what the bare slabs gain in DFT. Band edges are those of the unstrained bulk crystals in HSE06, plus any spin–orbit shift from r²SCAN in VASP, lined up by the atoms' potentials in each slab's middle, and followed to the interface along any field there.", "check_against_measurements": {"summary": "The valence offsets were compared with published measurements on 103 pairs, whatever face was measured, and the conduction offsets on 40, many of them derived from measured gaps. They were 0.91 and 0.93 eV off (root mean square). Half of the valence offsets were within 0.38 eV, but 19 missed by over 1 eV, and the worst by 3.9 eV. Sorted afterwards, those with a face that is said to be made neutral by a partly filled plane, or with a warning of a field, did no better than predicting no change, and those with a gap of over 6 eV were about 1.2 eV off. The work and the dipole are unchecked. About a fifth of the library was added after this comparison: most of its magnets, ordered alloys and semimetals, every crystal of over 24 atoms, and those with Pr, Nd or a noble gas.", "properties": {"valence offset": {"bar": "missed, with a mean error in a change of 0.92 eV, against a bar of 0.35 and 1.76 for predicting no change", "least_change_taken_as_resolved": "0.95 eV"}, "conduction offset": {"bar": "missed, with a mean error in a change of 0.70 eV, against a bar of 0.35 and 1.42 for predicting no change", "least_change_taken_as_resolved": "0.95 eV"}}}, "known_limit": "Our DFT code often warns that a k-mesh, which is shifted off Γ, lacks the crystal's symmetry. For 107 bulk crystals with that warning, the HSE06 gaps were within 0.1 eV of VASP's. Its effect on the slabs is untested.", "warnings": ["Nothing tests how far the two crystals would react in time, or whether this interface could be grown. Other faces, endings or oxygen contents can give very different values."], "caution": "Some of these results are doubtful; see the notes after them.", "substrate": {"formula": "CeO2", "space_group": "Fm-3m", "lattice_lengths_A": [5.422, 5.422, 5.422], "face": "(110)", "cells_in_the_ending": 1, "outer_planes_before_relaxing": "CeO₂, CeO₂ at 1.9 Å", "on_the_relaxed_bare_face": "each element's outermost atom lies at a depth of 0.0 Å for O and 0.1 Å for Ce", "hse06_gap_eV": 3.48, "r2scan_rvv10_gap_without_spin_orbit_coupling_eV": 2.23, "spin_orbit_coupling_included": true, "bare_ionisation_energy_eV": 6.04, "bare_electron_affinity_eV": 2.57}, "film": {"formula": "BeTe", "space_group": "F-43m", "lattice_lengths_A": [5.645, 5.645, 5.645], "face": "(110)", "cells_in_the_ending": 1, "outer_planes_before_relaxing": "BeTe, BeTe at 2.0 Å", "on_the_relaxed_bare_face": "each element's outermost atom lies at a depth of 0.0 Å for Te and 0.7 Å for Be", "note": "The lattice lengths are the unstrained crystal's, and the bare levels the strained film's.", "hse06_gap_eV": 2.38, "r2scan_rvv10_gap_without_spin_orbit_coupling_eV": 2.3, "spin_orbit_coupling_included": true, "bare_ionisation_energy_eV": 5.26, "bare_electron_affinity_eV": 2.87}, "fit": "1 cell of BeTe(110) on 1 of CeO₂(110), with [1-10] along [1-10], in 20.8 Å² and 50 atoms; the film is strained by −3.9% and −3.9% in the plane and +2.4% along its normal", "values": {"valence_offset_eV": 2.7, "conduction_offset_eV": 1.6, "work_of_separation_J_per_m2": 2.23, "shortest_distance_across_A": 1.58, "interface_dipole_eV": 1.91, "alignment": "staggered (type II), with the lower conduction edge in CeO₂ and the higher valence edge in BeTe"}, "standard_errors": {}, "definitions": {"valence_offset_eV": "The film's valence edge less the substrate's.", "conduction_offset_eV": "The film's conduction edge less the substrate's.", "work_of_separation_J_per_m2": "The energy to part the interface into two relaxed slabs, with the film still strained.", "shortest_distance_across_A": "The shortest distance between an atom of the substrate and one of the film.", "interface_dipole_eV": "How far joining raises the film's levels against the substrate's, from where a common vacuum level puts them."}, "search": ["the learned potential PET-MAD, with D3's dispersion, relaxed 32 placings, and has a work of separation of 2.58 J/m² for this one", "CeO₂ ends, before relaxing and in one cell of its face, in CeO₂, CeO₂ at 1.9 Å", "BeTe ends, before relaxing and in one cell of its face, in BeTe, BeTe at 2.0 Å"], "other_endings": [], "bonding": "shortest distance across 1.58 Å (Be–O, the film's atom first); contacts within 1.17 times their covalent radii and 0.7 Å of both atoms' shortest: Be–O 9.6 per nm² at 1.58–1.59 Å, Te–Ce 9.6 per nm² at 3.52–3.88 Å", "structure": {"cell_A": [[3.834, 0.0, 0.0], [0.0, 5.422, 0.0], [0.0, 0.0, 51.84]], "symbols": "Ce O O Ce O O Ce O O Ce O O Ce O O Ce O O Ce O O Ce O O Ce O O Ce O O Be Te Be Te Be Te Be Te Be Te Be Te Be Te Be Te Be Te Be Te", "substrate_atoms": 30, "positions_from_the_learned_potential_A": [[1.92, 2.71, 6.93], [3.83, 3.99, 6.81], [0.0, 1.42, 6.81], [0.0, 5.42, 8.57], [1.92, 1.36, 8.68], [1.92, 4.06, 8.68], [1.92, 2.71, 10.64], [3.83, 4.06, 10.6], [0.0, 1.35, 10.6], [3.83, 0.0, 12.5], [1.92, 1.36, 12.5], [1.92, 4.07, 12.5], [1.92, 2.71, 14.42], [3.83, 4.07, 14.42], [0.0, 1.36, 14.42], [0.0, 0.0, 16.34], [1.92, 1.36, 16.34], [1.92, 4.07, 16.34], [1.92, 2.71, 18.26], [0.0, 4.07, 18.26], [3.83, 1.36, 18.26], [0.0, 0.0, 20.14], [1.92, 1.36, 20.2], [1.92, 4.07, 20.2], [1.92, 2.71, 22.05], [0.0, 4.07, 22.16], [0.0, 1.33, 22.15], [3.83, 0.0, 23.99], [1.92, 1.42, 24.08], [1.92, 4.05, 24.12], [0.0, 4.16, 44.34], [1.92, 5.28, 45.03], [1.92, 1.0, 42.87], [0.0, 2.43, 42.75], [0.0, 3.74, 40.72], [1.92, 5.14, 40.76], [1.92, 1.01, 38.71], [0.0, 2.42, 38.71], [0.0, 3.72, 36.67], [1.92, 5.13, 36.67], [1.92, 1.01, 34.63], [0.0, 2.42, 34.63], [0.0, 3.72, 32.58], [1.92, 5.13, 32.58], [1.92, 1.0, 30.5], [0.0, 2.43, 30.56], [0.0, 3.82, 28.54], [1.92, 5.24, 28.45], [1.92, 2.73, 24.99], [0.0, 2.51, 26.49]], "relaxed_positions_A": [[1.92, 2.71, 6.93], [3.83, 3.99, 6.81], [0.0, 1.42, 6.81], [0.0, 5.42, 8.57], [1.92, 1.36, 8.68], [1.92, 4.06, 8.68], [1.92, 2.71, 10.64], [3.83, 4.06, 10.6], [0.0, 1.35, 10.6], [3.83, 0.0, 12.5], [1.92, 1.36, 12.5], [1.92, 4.07, 12.5], [1.92, 2.71, 14.42], [3.83, 4.07, 14.42], [0.0, 1.36, 14.42], [0.0, 0.0, 16.34], [1.92, 1.36, 16.34], [1.92, 4.07, 16.34], [1.92, 2.71, 18.26], [0.0, 4.07, 18.26], [3.83, 1.36, 18.26], [0.0, -0.01, 20.16], [1.92, 1.35, 20.2], [1.92, 4.06, 20.2], [1.92, 2.69, 22.06], [0.0, 4.07, 22.17], [0.0, 1.32, 22.15], [3.83, -0.02, 24.0], [1.92, 1.38, 24.08], [1.92, 4.02, 24.15], [0.0, 4.3, 44.29], [1.92, 5.42, 44.98], [1.92, 1.13, 42.82], [0.0, 2.56, 42.69], [0.0, 3.87, 40.67], [1.92, 5.28, 40.71], [1.92, 1.14, 38.66], [0.0, 2.55, 38.66], [0.0, 3.85, 36.61], [1.92, 5.26, 36.61], [1.92, 1.14, 34.57], [0.0, 2.55, 34.57], [0.0, 3.85, 32.53], [1.92, 5.26, 32.53], [1.92, 1.11, 30.45], [0.0, 2.54, 30.51], [0.0, 3.87, 28.46], [1.92, 5.27, 28.41], [1.92, 2.68, 25.0], [0.0, 2.44, 26.52]], "largest_force_eV_per_A": 0.056}, "notes_on_the_results": {"warnings": ["The joined cell has next to no gap in r²SCAN, so the offsets depend on how the states there are filled.", "The joined cell has rearranged, moving an atom of Be in BeTe by 2.1 Å, and another search could end elsewhere."]}, "run_times": ["structure search with the learned potential PET-MAD and D3 (50 atoms): 153 s on 16 vCPUs (AMD EPYC).", "r²SCAN+rVV10 potentials and edges of a bulk crystal in our DFT code (3 atoms): 14 s on 16 vCPUs (AMD EPYC).", "HSE06 band edges of a bulk crystal in our DFT code (3 atoms): 74 s on 16 vCPUs (AMD EPYC).", "r²SCAN+rVV10 potentials and edges of a bulk crystal in our DFT code (2 atoms): 4 s on 16 vCPUs (AMD EPYC).", "HSE06 band edges of a bulk crystal in our DFT code (2 atoms): 6 s on 16 vCPUs (Intel Xeon).", "r²SCAN+rVV10 relaxation of a slab in our DFT code, 2 runs (30 to 50 atoms): 128 to 1,156 s each on 16 vCPUs (AMD EPYC, Intel Xeon).", "r²SCAN+rVV10 single point of a slab in our DFT code, 2 runs (30 to 50 atoms): 54 to 537 s each on 16 vCPUs (AMD EPYC, Intel Xeon).", "r²SCAN+rVV10 relaxation of a slab in our DFT code (20 atoms): 44 s on 16 vCPUs (Intel Xeon).", "r²SCAN+rVV10 single point of a slab in our DFT code (20 atoms): 18 s on 16 vCPUs (Intel Xeon)."]}